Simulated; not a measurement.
{"formula": "SrAg3Al2", "space_group": "Pnma", "property": "Bader charges", "method": {"name": "r²SCAN, with Bader's analysis of the density", "program": "our DFT code", "known_error": "In our tests on over 100 crystals, our DFT code's and VASP's mean charges of an element differed by 0.01 e in the median, and by about 0.3 e at most, in perchlorates, where our DFT code's match a calculation with all the electrons."}, "notes": ["Sites are numbered by element in the order of the structure's list, and are given only where an element's atoms differ by 0.05 e or more.", "A Bader charge is not an oxidation state: in a salt it's usually smaller, and in an alloy it also counts how the atoms share the space.", "Our own script averages the atoms' charges, and gives any maximum of the density on a bond between two like atoms of a non-metal or metalloid to those atoms.", "Electrons between the atoms, as in an electride, count as an atom's unless the density has a maximum there."], "values": {"mean_charges_e": {"Sr": 1.42, "Ag": -1.17, "Al": 1.05}, "charges_of_unlike_sites_e": {"Ag1": -1.08, "Ag2": -1.19, "Ag3": -1.26}, "mean_basin_volumes_Å3": {"Sr": 21.3, "Ag": 27.3, "Al": 13.0}}, "structure": {"cell": {"a": 13.54, "b": 5.477, "c": 6.958}, "sites": [["Sr", "4c", 0.0921, 0.25, 0.159], ["Ag", "4c", 0.2778, 0.25, 0.8577], ["Ag", "4c", 0.2935, 0.25, 0.4533], ["Ag", "4c", 0.4839, 0.25, 0.9168], ["Al", "8d", 0.1449, 0.0004, 0.6529]], "relaxed_in": "r²SCAN", "starting_structure": "a guess, made by putting other elements into another crystal's structure, and relaxing or resizing it with learned potentials"}, "ground_state": {"method": "r²SCAN", "program": "our DFT code", "energy_above_hull_meV_per_atom": 1, "magnetic_order": "none"}, "run_times": {"this_property": ["Our DFT code, r²SCAN single point with Bader charges (24 atoms, 180 k-points): 45 s on 16 vCPUs (Intel Xeon)."]}}